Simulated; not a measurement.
{"series": "Adsorption of XeF2 on the bare nonpolar faces of hexagonal semiconductors", "what_changes": "the compound", "about": "These values are gathered from the members' own records, and the series may have further members that aren't given here. A pair of members is compared in the methods that have both. The methods disagree on it if two put it in opposite orders, each by more than any stated margin, and it's otherwise too close to tell if one is within that margin. Signs are counted likewise. A percentage is null where the mean size is within the margin. Agreement between methods doesn't show that they're right.", "quantities": [{"quantity": "adsorption energy, in eV", "methods_and_checks": ["Plane-wave PAW DFT, with one adsorbate in a periodic slab's cell. A learned potential proposed the poses, r²SCAN+rVV10 relaxed the best, and the other functionals took its lowest structure, which they relaxed again on metals and left as it was elsewhere, so another form may be lower in them. Each value is for the lowest structure found in which the adsorbate stays whole, counted from the clean slab and the free adsorbate, and is negative for binding. A member that reacted in every start, or in effect in its lowest structure, is missing. Reactions weren't searched for and no barrier was calculated, so a member with no remark on a lower product may be only metastable too. Members can also differ in their cell, as each one's coverage shows, and unlike surfaces in their slab's thickness and in how fully they're ended."], "members": [{"member": "bare GaN(10-10)", "note": "1.0 per nm²; F bonded to the surface's Ga at 1.95 Å; the search also met a lower product of a reaction, at -5.33 eV in r²SCAN+rVV10; its class is unchecked against measurements", "r²SCAN+rVV10": -1.06, "rev-vdW-DF2": -0.9, "RPBE-D3": -0.83, "HSE06-D3": -0.89, "ωB97M-V": -0.9}, {"member": "bare wurtzite ZnO(10-10)", "note": "0.7 per nm²; F bonded to the surface's Zn at 2.06 Å; the search also met a lower product of a reaction, at -2.74 eV in r²SCAN+rVV10; that product may have a partly filled band, so its energy may depend more than usual on the coverage; its class is unchecked against measurements", "r²SCAN+rVV10": -0.88, "rev-vdW-DF2": -0.7, "RPBE-D3": -0.64, "HSE06-D3": -0.8, "ωB97M-V": -0.86}], "agreement": {"margin": 0.05, "all methods": {"on_each_member's_sign": {"agree": 2, "disagree": 0}, "on_each_pair's_order": {"agree": 0, "disagree": 0, "too_close_to_tell": 1}}, "rev-vdW-DF2 against r²SCAN+rVV10": {"on_each_member's_sign": {"agree": 2, "disagree": 0}, "on_each_pair's_order": {"agree": 1, "disagree": 0}, "mean_difference": 0.17, "mean_absolute_difference_as_percent_of_the_mean_size": 17.5, "mean_absolute_difference_in_changes_between_members_as_percent_of_their_mean_size": 11.1}, "RPBE-D3 against r²SCAN+rVV10": {"on_each_member's_sign": {"agree": 2, "disagree": 0}, "on_each_pair's_order": {"agree": 1, "disagree": 0}, "mean_difference": 0.235, "mean_absolute_difference_as_percent_of_the_mean_size": 24.2, "mean_absolute_difference_in_changes_between_members_as_percent_of_their_mean_size": 5.6}, "HSE06-D3 against r²SCAN+rVV10": {"on_each_member's_sign": {"agree": 2, "disagree": 0}, "on_each_pair's_order": {"agree": 1, "disagree": 0}, "mean_difference": 0.125, "mean_absolute_difference_as_percent_of_the_mean_size": 12.9, "mean_absolute_difference_in_changes_between_members_as_percent_of_their_mean_size": 50.0}, "ωB97M-V against r²SCAN+rVV10": {"on_each_member's_sign": {"agree": 2, "disagree": 0}, "on_each_pair's_order": {"agree": 0, "disagree": 0, "too_close_to_tell": 1}, "mean_difference": 0.09, "mean_absolute_difference_as_percent_of_the_mean_size": 9.3, "mean_absolute_difference_in_changes_between_members_as_percent_of_their_mean_size": 77.8}}}]}